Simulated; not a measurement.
{"material": "I4/m Ga₂Te₅(121) on Pm-3m ScF₃(100)", "family": "junctions of semiconductors and insulators", "design": {"substrate": "ScF3", "film": "Ga2Te5", "fit": 1}, "method": "One abrupt interface between two stoichiometric slabs in vacuum, at 0 K, with the film strained to the substrate. Indices are on the axes of each space group's standard setting. Each crystal was relaxed beforehand in r²SCAN+rVV10 in VASP. The learned potential PET-MAD ranked its faces and endings, and with D3 chose the arrangement, and but for magnetic metals and some other magnets set the film's thinning and inner displacements and each slab's far face, which DFT holds as they are. r²SCAN+rVV10 in our DFT code (PAW, 480 eV, dipole correction) relaxed up to 6 Å on each side of the interface, and the same atoms of each slab alone, for up to three pairs of endings. The values are those of the pair with the highest work of separation less the cost of its two cuts, which is the potential's less what the bare slabs gain in DFT. Band edges are those of the unstrained bulk crystals in HSE06, plus any spin–orbit shift from r²SCAN in VASP, lined up by the atoms' potentials in each slab's middle, and followed to the interface along any field there.", "check_against_measurements": {"summary": "The valence offsets were compared with published measurements on 103 pairs, whatever face was measured, and the conduction offsets on 40, many of them derived from measured gaps. They were 0.91 and 0.93 eV off (root mean square). Half of the valence offsets were within 0.38 eV, but 19 missed by over 1 eV, and the worst by 3.9 eV. Sorted afterwards, those with a face that is said to be made neutral by a partly filled plane, or with a warning of a field, did no better than predicting no change, and those with a gap of over 6 eV were about 1.2 eV off. The work and the dipole are unchecked. About a fifth of the library was added after this comparison: most of its magnets, ordered alloys and semimetals, every crystal of over 24 atoms, and those with Pr, Nd or a noble gas.", "properties": {"valence offset": {"bar": "missed, with a mean error in a change of 0.92 eV, against a bar of 0.35 and 1.76 for predicting no change", "least_change_taken_as_resolved": "0.95 eV"}, "conduction offset": {"bar": "missed, with a mean error in a change of 0.70 eV, against a bar of 0.35 and 1.42 for predicting no change", "least_change_taken_as_resolved": "0.95 eV"}}}, "warnings": ["Nothing tests how far the two crystals would react in time, or whether this interface could be grown. Other faces, endings or oxygen contents can give very different values."], "caution": "Some of these results are doubtful; see the notes after them.", "substrate": {"formula": "ScF3", "space_group": "Pm-3m", "lattice_lengths_A": [4.032, 4.032, 4.032], "face": "(100)", "cells_in_the_ending": 2, "outer_planes_before_relaxing": "F, Sc₂F₄ at 2.0 Å", "on_the_relaxed_bare_face": "each element's outermost atom lies at a depth of 0.0 Å for F and 1.8 Å for Sc", "hse06_gap_eV": 8.79, "r2scan_rvv10_gap_without_spin_orbit_coupling_eV": 6.98, "spin_orbit_coupling_included": false, "bare_ionisation_energy_eV": 11.95, "bare_electron_affinity_eV": 3.15}, "film": {"formula": "Ga2Te5", "space_group": "I4/m", "lattice_lengths_A": [8.016, 8.016, 6.861], "face": "(121)", "cells_in_the_ending": 1, "outer_planes_before_relaxing": "Ga, Te at 0.3 Å, Te₃ at 0.8 Å, Te at 1.3 Å", "on_the_relaxed_bare_face": "each element's outermost atom lies at a depth of 0.0 Å for Te and 0.7 Å for Ga", "note": "The lattice lengths are the unstrained crystal's, and the bare levels the strained film's.", "hse06_gap_eV": 1.5, "r2scan_rvv10_gap_without_spin_orbit_coupling_eV": 1.18, "spin_orbit_coupling_included": true, "bare_ionisation_energy_eV": 5.64, "bare_electron_affinity_eV": 4.14}, "fit": "2 cells of Ga₂Te₅(121) on 8 of ScF₃(100), with [11-3] along [011], in 130.0 Å² and 258 atoms; the film is strained by −2.6% and −3.8% in the plane and +1.3% along its normal", "values": {"valence_offset_eV": 5.89, "conduction_offset_eV": -1.41, "work_of_separation_J_per_m2": 0.39, "shortest_distance_across_A": 1.96, "interface_dipole_eV": -0.42, "alignment": "straddling (type I), with the lower conduction edge in Ga₂Te₅ and the higher valence edge in Ga₂Te₅"}, "standard_errors": {}, "definitions": {"valence_offset_eV": "The film's valence edge less the substrate's.", "conduction_offset_eV": "The film's conduction edge less the substrate's.", "work_of_separation_J_per_m2": "The energy to part the interface into two relaxed slabs, with the film still strained.", "shortest_distance_across_A": "The shortest distance between an atom of the substrate and one of the film.", "interface_dipole_eV": "How far joining raises the film's levels against the substrate's, from where a common vacuum level puts them."}, "search": ["the learned potential PET-MAD, with D3's dispersion, relaxed 32 placings, and has a work of separation of 0.45 J/m² for this one", "ScF₃(100) is made neutral by a partly filled outer plane, and ends, before relaxing and in 2 cells of its face, in F, Sc₂F₄ at 2.0 Å", "Ga₂Te₅ ends, before relaxing and in one cell of its face, in Ga, Te at 0.3 Å, Te₃ at 0.8 Å, Te at 1.3 Å"], "other_endings": [], "bonding": "shortest distance across 1.96 Å (Ga–F, the film's atom first); contacts within 1.17 times their covalent radii and 0.7 Å of both atoms' shortest: Ga–F 1.5 per nm² at 1.96–1.99 Å, Te–Sc 2.3 per nm² at 3.14–3.36 Å", "structure": {"cell_A": [[-8.063, -8.063, 0.0], [4.032, -12.095, 0.0], [0.0, 0.0, 56.0]], "symbols": "F Sc F F Sc F F F F Sc F F Sc F F F F Sc F F Sc F F F F Sc F F Sc F F F F Sc F F Sc F F F F Sc F F Sc F F F F Sc F F Sc F F F F Sc F F Sc F F F F Sc F F Sc F F F F Sc F F Sc F F F F Sc F F Sc F F F F Sc F F Sc F F F F Sc F F Sc F F F F Sc F F Sc F F F F Sc F F Sc F F F F Sc F F Sc F F F F Sc F F Sc F F F F Sc F F Sc F F F F Sc F F Sc F F F F Sc F F Sc F F F Ga Te Te Te Te Te Ga Ga Te Te Te Te Te Ga Ga Te Te Te Te Te Ga Ga Te Te Te Te Te Ga Ga Te Te Te Te Te Ga Ga Te Te Te Te Te Ga Ga Te Te Te Te Te Ga Ga Te Te Te Te Te Ga Ga Te Te Te Te Te Ga Ga Te Te Te Te Te Ga Ga Te Te Te Te Te Ga Ga Te Te Te Te Te Ga Ga Te Te Te Te Te Ga Ga Te Te Te Te Te Ga", "substrate_atoms": 160, "positions_from_the_learned_potential_A": [[-4.02, -12.06, 6.94], [-4.03, -12.1, 8.77], [-2.07, -8.05, 8.85], [-4.05, -6.1, 8.85], [-4.03, -8.06, 9.07], [-6.0, -8.08, 8.87], [-4.03, -10.03, 8.87], [-4.04, -12.09, 10.97], [-4.03, -8.05, 11.0], [-4.03, -12.09, 12.99], [-2.02, -8.06, 12.99], [-4.03, -6.05, 12.99], [-4.03, -8.06, 12.99], [-6.05, -8.06, 12.99], [-4.03, -10.08, 12.99], [-4.03, -12.09, 15.0], [-4.03, -8.06, 15.0], [-4.03, -12.09, 17.02], [-2.02, -8.06, 17.02], [-4.03, -6.05, 17.02], [-4.03, -8.06, 17.02], [-6.05, -8.06, 17.02], [-4.03, -10.08, 17.02], [-4.03, -12.09, 19.03], [-4.03, -8.06, 19.03], [-4.03, -12.09, 21.05], [-2.02, -8.06, 21.05], [-4.03, -6.05, 21.05], [-4.03, -8.06, 21.05], [-6.05, -8.06, 21.05], [-4.03, -10.08, 21.05], [-3.89, -12.04, 23.04], [-4.07, -8.02, 23.11], [-4.03, -12.1, 24.98], [-2.0, -8.12, 25.15], [-3.96, -6.02, 25.33], [-4.08, -8.09, 25.19], [-6.14, -8.01, 25.28], [-4.24, -10.13, 25.05], [-4.04, -8.31, 27.06], [0.01, -8.03, 6.94], [-0.0, -8.06, 8.77], [-6.1, -12.08, 8.85], [-0.02, -2.07, 8.85], [-0.0, -4.03, 9.07], [-1.97, -4.04, 8.87], [0.01, -6.0, 8.87], [-0.01, -8.06, 10.97], [0.0, -4.02, 11.0], [0.0, -8.06, 12.99], [-6.05, -12.09, 12.99], [-0.0, -2.02, 12.99], [0.0, -4.03, 12.99], [-2.02, -4.03, 12.99], [0.0, -6.05, 12.99], [0.0, -8.06, 15.0], [0.0, -4.03, 15.0], [0.0, -8.06, 17.02], [-6.05, -12.09, 17.02], [-0.0, -2.02, 17.02], [0.0, -4.03, 17.02], [-2.02, -4.03, 17.02], [0.0, -6.05, 17.02], [0.0, -8.06, 19.03], [0.0, -4.03, 19.03], [0.0, -8.06, 21.05], [-6.05, -12.09, 21.05], [-0.0, -2.02, 21.05], [0.0, -4.03, 21.05], [-2.02, -4.03, 21.05], [0.0, -6.05, 21.05], [-0.01, -8.03, 23.11], [-0.16, -4.15, 23.12], [-0.03, -8.06, 25.03], [-6.01, -12.35, 24.65], [0.03, -2.04, 24.91], [0.09, -4.05, 25.09], [-1.97, -4.0, 25.44], [-0.06, -6.08, 25.43], [1.1, -3.66, 26.85], [0.01, -16.09, 6.94], [-4.03, -4.03, 8.77], [1.97, -12.08, 8.85], [-0.02, -10.13, 8.85], [-0.0, -12.1, 9.07], [-1.97, -12.11, 8.87], [0.01, -14.06, 8.87], [-0.01, -16.12, 10.97], [0.0, -12.09, 11.0], [-4.03, -4.03, 12.99], [2.02, -12.09, 12.99], [-0.0, -10.08, 12.99], [0.0, -12.09, 12.99], [-2.02, -12.09, 12.99], [0.0, -14.11, 12.99], [-4.03, -4.03, 15.0], [0.0, -12.09, 15.0], [-4.03, -4.03, 17.02], [2.02, -12.09, 17.02], [-0.0, -10.08, 17.02], [0.0, -12.09, 17.02], [-2.02, -12.09, 17.02], [0.0, -14.11, 17.02], [-4.03, -4.03, 19.03], [0.0, -12.09, 19.03], [-4.03, -4.03, 21.05], [2.02, -12.09, 21.05], [-0.0, -10.08, 21.05], [0.0, -12.09, 21.05], [-2.02, -12.09, 21.05], [0.0, -14.11, 21.05], [-3.9, -4.11, 23.12], [0.05, -11.99, 23.06], [-4.01, -4.05, 25.08], [1.99, -12.09, 25.13], [0.03, -10.04, 25.32], [-0.03, -12.08, 25.02], [-2.01, -11.95, 24.98], [-0.01, -14.13, 24.96], [-0.14, -12.42, 26.97], [-4.02, -20.12, 6.94], [-0.0, -0.0, 8.77], [-2.07, -16.12, 8.85], [-4.05, -14.16, 8.85], [-4.03, -16.13, 9.07], [2.06, -8.08, 8.87], [-4.03, -18.09, 8.87], [4.03, -12.09, 10.97], [-4.03, -16.12, 11.0], [0.0, 0.0, 12.99], [-2.02, -16.13, 12.99], [-4.03, -14.11, 12.99], [-4.03, -16.13, 12.99], [2.02, -8.06, 12.99], [-4.03, -18.14, 12.99], [0.0, 0.0, 15.0], [-4.03, -16.13, 15.0], [0.0, 0.0, 17.02], [-2.02, -16.13, 17.02], [-4.03, -14.11, 17.02], [-4.03, -16.13, 17.02], [2.02, -8.06, 17.02], [-4.03, -18.14, 17.02], [0.0, 0.0, 19.03], [-4.03, -16.13, 19.03], [0.0, 0.0, 21.05], [-2.02, -16.13, 21.05], [-4.03, -14.11, 21.05], [-4.03, -16.13, 21.05], [2.02, -8.06, 21.05], [-4.03, -18.14, 21.05], [-4.04, -20.07, 23.11], [-4.1, -16.2, 23.09], [3.99, -12.11, 25.06], [-1.98, -16.23, 25.02], [-3.89, -14.09, 24.95], [-4.03, -16.12, 25.13], [1.95, -8.02, 25.2], [-4.12, -18.19, 25.34], [-4.06, -15.77, 26.99], [1.24, -12.82, 48.37], [-1.18, -12.54, 49.06], [-0.6, -6.62, 48.57], [1.48, -9.17, 48.22], [-2.75, -9.36, 48.37], [-4.58, -13.35, 47.9], [-1.12, -14.78, 47.71], [-1.28, -6.62, 46.08], [2.17, -8.06, 45.77], [0.61, -12.12, 45.33], [-3.62, -12.56, 45.14], [-1.74, -14.84, 45.09], [-1.28, -8.87, 44.68], [2.22, -10.33, 44.35], [-0.12, -12.13, 42.8], [-2.66, -11.56, 42.49], [-4.15, -15.62, 42.12], [-0.33, -7.95, 41.96], [1.5, -10.32, 41.82], [0.0, -14.39, 41.46], [-2.53, -13.81, 41.14], [-4.88, -15.61, 39.59], [-1.36, -17.06, 39.27], [-0.83, -11.04, 38.9], [0.97, -13.45, 38.75], [-3.25, -13.81, 38.6], [-2.73, -7.8, 38.25], [0.78, -9.24, 37.92], [-1.56, -11.04, 36.37], [-4.1, -10.46, 36.05], [-3.57, -4.45, 35.69], [-1.76, -6.85, 35.53], [0.06, -9.23, 35.38], [-1.43, -13.3, 35.03], [-3.97, -12.72, 34.7], [-4.3, -4.35, 33.15], [-2.82, -15.91, 32.85], [-2.48, -10.06, 32.24], [-0.51, -12.3, 32.36], [1.37, -14.67, 32.16], [1.78, -8.69, 31.85], [-0.82, -8.23, 31.42], [-3.15, -10.09, 29.53], [0.41, -11.34, 29.79], [-0.98, -15.55, 28.27], [-3.34, -5.62, 29.18], [-1.47, -8.2, 28.88], [-3.45, -12.33, 28.1], [0.59, -13.54, 28.4], [-4.81, -10.81, 48.37], [-7.23, -10.53, 49.06], [-2.61, -16.7, 48.57], [-4.57, -7.16, 48.22], [3.3, -11.37, 48.37], [-2.57, -3.27, 47.9], [0.89, -4.7, 47.71], [-3.29, -16.7, 46.08], [-3.88, -6.04, 45.77], [-5.44, -10.11, 45.33], [-1.6, -2.48, 45.14], [0.28, -4.76, 45.09], [-3.3, -18.94, 44.68], [-3.82, -8.31, 44.35], [-6.17, -10.12, 42.8], [-0.64, -1.48, 42.49], [-2.13, -5.54, 42.12], [-2.34, -18.03, 41.96], [-4.55, -8.31, 41.82], [-6.04, -12.38, 41.46], [-0.51, -3.74, 41.14], [-2.86, -5.54, 39.59], [0.65, -6.98, 39.27], [-6.88, -9.03, 38.9], [-5.08, -11.43, 38.75], [-1.24, -3.73, 38.6], [-4.75, -17.88, 38.25], [-5.26, -7.22, 37.92], [-7.61, -9.02, 36.37], [1.95, -12.48, 36.05], [-5.59, -14.53, 35.69], [-3.78, -16.93, 35.53], [-5.99, -7.21, 35.38], [0.58, -3.22, 35.03], [-1.95, -2.64, 34.7], [1.67, -6.39, 33.19], [-0.88, -5.95, 32.84], [3.72, -11.96, 32.44], [-6.53, -10.28, 32.29], [-4.74, -12.7, 32.18], [-4.23, -6.59, 31.65], [-2.8, -18.15, 31.48], [3.0, -11.84, 29.87], [-5.71, -9.4, 29.58], [0.58, -5.45, 29.61], [-5.48, -15.63, 29.42], [-3.53, -17.99, 29.03], [-0.89, -1.64, 28.13], [-5.96, -11.81, 28.53]], "relaxed_positions_A": [[-4.02, -12.06, 6.94], [-4.03, -12.1, 8.77], [-2.07, -8.05, 8.85], [-4.05, -6.1, 8.85], [-4.03, -8.06, 9.07], [-6.0, -8.08, 8.87], [-4.03, -10.03, 8.87], [-4.04, -12.09, 10.97], [-4.03, -8.05, 11.0], [-4.03, -12.09, 12.99], [-2.02, -8.06, 12.99], [-4.03, -6.05, 12.99], [-4.03, -8.06, 12.99], [-6.05, -8.06, 12.99], [-4.03, -10.08, 12.99], [-4.03, -12.09, 15.0], [-4.03, -8.06, 15.0], [-4.03, -12.09, 17.02], [-2.02, -8.06, 17.02], [-4.03, -6.05, 17.02], [-4.03, -8.06, 17.02], [-6.05, -8.06, 17.02], [-4.03, -10.08, 17.02], [-4.03, -12.09, 19.03], [-4.03, -8.06, 19.03], [-4.03, -12.09, 21.05], [-2.02, -8.06, 21.05], [-4.03, -6.05, 21.05], [-4.03, -8.06, 21.05], [-6.05, -8.06, 21.05], [-4.03, -10.08, 21.05], [-3.88, -12.03, 23.01], [-4.05, -8.02, 23.07], [-4.03, -12.1, 24.98], [-1.99, -8.11, 25.09], [-3.94, -6.02, 25.25], [-4.07, -8.08, 25.16], [-6.13, -7.99, 25.22], [-4.24, -10.12, 24.97], [-4.0, -8.34, 27.01], [0.01, -8.03, 6.94], [-0.0, -8.06, 8.77], [-6.1, -12.08, 8.85], [-0.02, -2.07, 8.85], [-0.0, -4.03, 9.07], [-1.97, -4.04, 8.87], [0.01, -6.0, 8.87], [-0.01, -8.06, 10.97], [0.0, -4.02, 11.0], [0.0, -8.06, 12.99], [-6.05, -12.09, 12.99], [0.0, -2.02, 12.99], [0.0, -4.03, 12.99], [-2.02, -4.03, 12.99], [0.0, -6.05, 12.99], [0.0, -8.06, 15.0], [0.0, -4.03, 15.0], [0.0, -8.06, 17.02], [-6.05, -12.09, 17.02], [0.0, -2.02, 17.02], [0.0, -4.03, 17.02], [-2.02, -4.03, 17.02], [0.0, -6.05, 17.02], [0.0, -8.06, 19.03], [0.0, -4.03, 19.03], [0.0, -8.06, 21.05], [-6.05, -12.09, 21.05], [0.0, -2.02, 21.05], [0.0, -4.03, 21.05], [-2.02, -4.03, 21.05], [0.0, -6.05, 21.05], [-0.0, -8.03, 23.09], [-0.12, -4.15, 23.08], [-0.01, -8.04, 25.03], [-5.99, -12.38, 24.57], [0.06, -2.02, 24.81], [0.14, -4.03, 25.08], [-1.93, -3.99, 25.35], [-0.03, -6.06, 25.37], [1.18, -3.6, 26.76], [0.01, -16.09, 6.94], [-4.03, -4.03, 8.77], [1.97, -12.08, 8.85], [-0.02, -10.13, 8.85], [-0.0, -12.1, 9.07], [-1.97, -12.11, 8.87], [0.01, -14.06, 8.87], [-0.01, -16.12, 10.97], [0.0, -12.09, 11.0], [-4.03, -4.03, 12.99], [2.02, -12.09, 12.99], [0.0, -10.08, 12.99], [0.0, -12.09, 12.99], [-2.02, -12.09, 12.99], [0.0, -14.11, 12.99], [-4.03, -4.03, 15.0], [0.0, -12.09, 15.0], [-4.03, -4.03, 17.02], [2.02, -12.09, 17.02], [0.0, -10.08, 17.02], [0.0, -12.09, 17.02], [-2.02, -12.09, 17.02], [0.0, -14.11, 17.02], [-4.03, -4.03, 19.03], [0.0, -12.09, 19.03], [-4.03, -4.03, 21.05], [2.02, -12.09, 21.05], [0.0, -10.08, 21.05], [0.0, -12.09, 21.05], [-2.02, -12.09, 21.05], [0.0, -14.11, 21.05], [-3.91, -4.1, 23.09], [0.03, -11.97, 23.02], [-3.98, -4.03, 25.08], [1.99, -12.06, 25.01], [0.04, -10.03, 25.29], [-0.03, -12.07, 25.0], [-2.02, -11.94, 24.9], [0.03, -14.11, 24.87], [-0.17, -12.44, 26.91], [-4.02, -20.12, 6.94], [-0.0, -0.0, 8.77], [-2.07, -16.12, 8.85], [-4.05, -14.16, 8.85], [-4.03, -16.13, 9.07], [2.06, -8.08, 8.87], [-4.03, -18.09, 8.87], [4.03, -12.09, 10.97], [-4.03, -16.12, 11.0], [0.0, 0.0, 12.99], [-2.02, -16.13, 12.99], [-4.03, -14.11, 12.99], [-4.03, -16.13, 12.99], [2.02, -8.06, 12.99], [-4.03, -18.14, 12.99], [0.0, 0.0, 15.0], [-4.03, -16.13, 15.0], [0.0, 0.0, 17.02], [-2.02, -16.13, 17.02], [-4.03, -14.11, 17.02], [-4.03, -16.13, 17.02], [2.02, -8.06, 17.02], [-4.03, -18.14, 17.02], [0.0, 0.0, 19.03], [-4.03, -16.13, 19.03], [0.0, 0.0, 21.05], [-2.02, -16.13, 21.05], [-4.03, -14.11, 21.05], [-4.03, -16.13, 21.05], [2.02, -8.06, 21.05], [-4.03, -18.14, 21.05], [-4.03, -20.07, 23.09], [-4.09, -16.2, 23.05], [3.99, -12.11, 25.06], [-1.96, -16.24, 24.95], [-3.87, -14.08, 24.88], [-4.0, -16.11, 25.11], [1.97, -8.02, 25.11], [-4.1, -18.18, 25.3], [-4.08, -15.72, 26.95], [1.18, -12.84, 48.34], [-1.24, -12.57, 49.03], [-0.66, -6.65, 48.54], [1.42, -9.2, 48.19], [-2.81, -9.38, 48.33], [-4.65, -13.37, 47.86], [-1.18, -14.8, 47.68], [-1.34, -6.64, 46.04], [2.1, -8.08, 45.73], [0.54, -12.15, 45.29], [-3.68, -12.59, 45.11], [-1.8, -14.86, 45.05], [-1.34, -8.89, 44.65], [2.16, -10.35, 44.32], [-0.19, -12.16, 42.77], [-2.72, -11.58, 42.46], [-4.21, -15.65, 42.09], [-0.39, -7.97, 41.93], [1.44, -10.35, 41.78], [-0.06, -14.42, 41.43], [-2.59, -13.84, 41.1], [-4.94, -15.64, 39.55], [-1.43, -17.08, 39.24], [-0.9, -11.07, 38.87], [0.91, -13.47, 38.71], [-3.31, -13.83, 38.57], [-2.79, -7.82, 38.21], [0.72, -9.26, 37.89], [-1.62, -11.06, 36.34], [-4.16, -10.48, 36.02], [-3.63, -4.47, 35.65], [-1.83, -6.87, 35.5], [-0.0, -9.25, 35.35], [-1.5, -13.32, 35.0], [-4.03, -12.74, 34.67], [-4.38, -4.38, 33.13], [-2.88, -15.93, 32.82], [-2.49, -10.08, 32.19], [-0.54, -12.35, 32.32], [1.31, -14.72, 32.11], [1.74, -8.69, 31.78], [-0.85, -8.22, 31.39], [-3.19, -10.09, 29.53], [0.38, -11.38, 29.74], [-0.85, -15.62, 28.1], [-3.41, -5.82, 29.24], [-1.52, -8.18, 28.84], [-3.43, -12.31, 28.06], [0.61, -13.55, 28.32], [-4.87, -10.83, 48.34], [-7.29, -10.55, 49.03], [-2.67, -16.73, 48.54], [-4.63, -7.18, 48.19], [3.23, -11.4, 48.33], [-2.63, -3.3, 47.86], [0.83, -4.72, 47.68], [-3.35, -16.72, 46.04], [-3.94, -6.07, 45.73], [-5.5, -10.13, 45.29], [-1.67, -2.51, 45.11], [0.22, -4.78, 45.05], [-3.36, -18.97, 44.65], [-3.89, -8.34, 44.32], [-6.23, -10.14, 42.77], [-0.71, -1.5, 42.46], [-2.19, -5.57, 42.09], [-2.4, -18.05, 41.93], [-4.61, -8.33, 41.78], [-6.11, -12.4, 41.43], [-0.57, -3.76, 41.1], [-2.92, -5.56, 39.55], [0.59, -7.0, 39.24], [-6.94, -9.05, 38.87], [-5.14, -11.45, 38.71], [-1.3, -3.75, 38.57], [-4.81, -17.9, 38.21], [-5.33, -7.24, 37.89], [-7.67, -9.04, 36.34], [1.89, -12.5, 36.02], [-5.65, -14.55, 35.65], [-3.84, -16.95, 35.5], [-6.05, -7.24, 35.35], [0.52, -3.24, 35.0], [-2.01, -2.66, 34.67], [1.61, -6.4, 33.16], [-0.93, -5.96, 32.79], [3.65, -11.99, 32.38], [-6.59, -10.32, 32.26], [-4.8, -12.72, 32.14], [-4.3, -6.69, 31.79], [-2.83, -18.18, 31.47], [2.99, -11.8, 29.81], [-5.73, -9.4, 29.55], [0.51, -5.41, 29.47], [-5.56, -15.63, 29.36], [-3.52, -17.94, 29.0], [-0.88, -1.53, 27.95], [-5.94, -11.8, 28.51]], "largest_force_eV_per_A": 0.075}, "notes_on_the_results": {"warnings": ["ScF₃'s bare levels, and so the dipole, are those of its partly filled plane, and may be far from a real surface's. So may the line-up, where the crystals hardly bond.", "The joined cell has rearranged, moving an atom of F in ScF₃ by 1.3 Å, and another search could end elsewhere."]}, "run_times": ["structure search with the learned potential PET-MAD and D3 (258 atoms): 1,031 s on 16 vCPUs (AMD EPYC).", "r²SCAN+rVV10 potentials and edges of a bulk crystal in our DFT code, 2 runs (4 to 7 atoms): 6 to 7 s each on 16 vCPUs (AMD EPYC, Intel Xeon).", "HSE06 band edges of a bulk crystal in our DFT code, 2 runs (4 to 7 atoms): 5 to 8 s each on 16 vCPUs (AMD EPYC).", "r²SCAN+rVV10 relaxation of a slab in our DFT code, 3 runs (98 to 258 atoms): 167 to 1,901 s each on 16 vCPUs (Intel Xeon).", "r²SCAN+rVV10 single point of a slab in our DFT code, 3 runs (98 to 258 atoms): 57 to 365 s each on 16 vCPUs (AMD EPYC)."]}